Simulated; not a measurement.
{"material": "P6₃/mmc MgMoN₂(10-12) on R3m BaTiO₃(11-20)", "family": "junctions of semiconductors and insulators", "design": {"substrate": "BaTiO3 R3m", "film": "MgMoN2", "fit": 1}, "method": "One abrupt interface between two stoichiometric slabs in vacuum, at 0 K, with the film strained to the substrate. Indices are on the axes of each space group's standard setting. Each crystal was relaxed beforehand in r²SCAN+rVV10 in VASP. The learned potential PET-MAD ranked its faces and endings, and with D3 chose the arrangement, and but for magnetic metals and some other magnets set the film's thinning and inner displacements and each slab's far face, which DFT holds as they are. r²SCAN+rVV10 in our DFT code (PAW, 480 eV, dipole correction) relaxed up to 6 Å on each side of the interface, and the same atoms of each slab alone, for up to three pairs of endings. The values are those of the pair with the highest work of separation less the cost of its two cuts, which is the potential's less what the bare slabs gain in DFT. Band edges are those of the unstrained bulk crystals in HSE06, plus any spin–orbit shift from r²SCAN in VASP, lined up by the atoms' potentials in each slab's middle, and followed to the interface along any field there.", "check_against_measurements": {"summary": "The valence offsets were compared with published measurements on 103 pairs, whatever face was measured, and the conduction offsets on 40, many of them derived from measured gaps. They were 0.91 and 0.93 eV off (root mean square). Half of the valence offsets were within 0.38 eV, but 19 missed by over 1 eV, and the worst by 3.9 eV. Sorted afterwards, those with a face that is said to be made neutral by a partly filled plane, or with a warning of a field, did no better than predicting no change, and those with a gap of over 6 eV were about 1.2 eV off. The work and the dipole are unchecked. About a fifth of the library was added after this comparison: most of its magnets, ordered alloys and semimetals, every crystal of over 24 atoms, and those with Pr, Nd or a noble gas.", "properties": {"valence offset": {"bar": "missed, with a mean error in a change of 0.92 eV, against a bar of 0.35 and 1.76 for predicting no change", "least_change_taken_as_resolved": "0.95 eV"}, "conduction offset": {"bar": "missed, with a mean error in a change of 0.70 eV, against a bar of 0.35 and 1.42 for predicting no change", "least_change_taken_as_resolved": "0.95 eV"}}}, "warnings": ["Nothing tests how far the two crystals would react in time, or whether this interface could be grown. Other faces, endings or oxygen contents can give very different values."], "caution": "Some of these results are doubtful; see the notes after them.", "substrate": {"formula": "BaTiO3", "space_group": "R3m", "lattice_lengths_A": [5.654, 5.654, 6.944], "face": "(11-20)", "cells_in_the_ending": 1, "outer_planes_before_relaxing": "O, BaTiO at 1.4 Å, O₂ at 2.8 Å (the cut goes through a plane of O₂, and leaves it partly filled, with O)", "on_the_relaxed_bare_face": "each element's outermost atom lies at a depth of 0.0 Å for O, 1.0 Å for Ba and 1.2 Å for Ti", "hse06_gap_eV": 3.67, "r2scan_rvv10_gap_without_spin_orbit_coupling_eV": 2.6, "spin_orbit_coupling_included": true, "bare_ionisation_energy_eV": 7.08, "bare_electron_affinity_eV": 3.42}, "film": {"formula": "MgMoN2", "space_group": "P6_3/mmc", "lattice_lengths_A": [2.906, 2.906, 10.504], "face": "(10-12)", "cells_in_the_ending": 1, "outer_planes_before_relaxing": "N, MoN at 1.1 Å, Mg₂N at 1.4 Å, Mo at 1.7 Å", "on_the_relaxed_bare_face": "each element's outermost atom lies at a depth of 0.0 Å for N, 1.0 Å for Mo and 1.0 Å for Mg", "note": "The lattice lengths are the unstrained crystal's, and the bare levels the strained film's.", "hse06_gap_eV": 1.28, "r2scan_rvv10_gap_without_spin_orbit_coupling_eV": 0.87, "spin_orbit_coupling_included": true, "bare_ionisation_energy_eV": 4.6, "bare_electron_affinity_eV": 3.32}, "fit": "2 cells of MgMoN₂(10-12) on 3 of BaTiO₃(11-20), with [1-210] along [1-102], in 68.0 Å² and 265 atoms; the film is strained by +3.1% and −2.5% in the plane and +0.1% along its normal", "values": {"valence_offset_eV": 3.35, "conduction_offset_eV": 0.96, "work_of_separation_J_per_m2": 1.5, "shortest_distance_across_A": 1.93, "interface_dipole_eV": 0.87, "alignment": "staggered (type II), with the lower conduction edge in BaTiO₃ and the higher valence edge in MgMoN₂"}, "standard_errors": {"valence_offset_eV": 0.2, "conduction_offset_eV": 0.2, "interface_dipole_eV": 0.2}, "definitions": {"valence_offset_eV": "The film's valence edge less the substrate's.", "conduction_offset_eV": "The film's conduction edge less the substrate's.", "work_of_separation_J_per_m2": "The energy to part the interface into two relaxed slabs, with the film still strained.", "shortest_distance_across_A": "The shortest distance between an atom of the substrate and one of the film.", "interface_dipole_eV": "How far joining raises the film's levels against the substrate's, from where a common vacuum level puts them.", "standard_errors": "Rough allowances for tied endings, a field in a slab, charge in r²SCAN's bands or a semimetal's gap on the k-mesh. They aren't statistical, and leave out the method's own error."}, "search": ["the learned potential PET-MAD, with D3's dispersion, relaxed 32 placings, and has a work of separation of 1.52 J/m² for this one", "BaTiO₃ ends, before relaxing and in one cell of its face, in O, BaTiO at 1.4 Å, O₂ at 2.8 Å (the cut goes through a plane of O₂, and leaves it partly filled, with O)", "MgMoN₂ ends, before relaxing and in one cell of its face, in N, MoN at 1.1 Å, Mg₂N at 1.4 Å, Mo at 1.7 Å"], "other_endings": [], "bonding": "shortest distance across 1.93 Å (N–Ti, the film's atom first); contacts within 1.17 times their covalent radii and 0.7 Å of both atoms' shortest: N–Ti 1.5 per nm² at 1.93 Å, Mo–O 1.5 per nm² at 1.99 Å, Mg–O 4.4 per nm² at 2.02–2.17 Å, N–Ba 2.9 per nm² at 2.71–3.30 Å, Mo–Ba 1.5 per nm² at 3.98 Å", "structure": {"cell_A": [[0.015, 5.664, 0.0], [-12.005, 0.0, 0.0], [0.0, 0.0, 57.6]], "symbols": "O Ba Ti O O O Ba Ti O O O Ba Ti O O O Ba Ti O O O Ba Ti O O O Ba Ti O O O Ba Ti O O O Ba Ti O O O Ba Ti O O O Ba Ti O O O Ba Ti O O O Ba Ti O O O Ba Ti O O O Ba Ti O O O Ba Ti O O O Ba Ti O O O Ba Ti O O O Ba Ti O O O Ba Ti O O O Ba Ti O O O Ba Ti O O N Mo N Mg Mg N Mo N N Mo N Mg Mg N Mo N N Mo N Mg Mg N Mo N N Mo N Mg Mg N Mo N N Mo N Mg Mg N Mo N N Mo N Mg Mg N Mo N N Mo N Mg Mg N Mo N N Mo N Mg Mg N Mo N N Mo N Mg Mg N Mo N N Mo N Mg Mg N Mo N N Mo N Mg Mg N Mo N N Mo N Mg Mg N Mo N N Mo N Mg Mg N Mo N N Mo N Mg Mg N Mo N N Mo N Mg Mg N Mo N N Mo N Mg Mg N Mo N N Mo N Mg Mg N Mo N N Mo N Mg Mg N Mo N N Mo N Mg Mg N Mo N N Mo N Mg Mg N Mo N", "substrate_atoms": 105, "positions_from_the_learned_potential_A": [[-6.03, 4.23, 7.19], [-4.01, 5.64, 8.22], [-6.0, 3.03, 8.44], [-4.04, 2.67, 8.36], [-6.03, 4.16, 9.85], [-6.05, 1.24, 9.7], [-4.0, 2.82, 11.22], [-5.95, 0.08, 11.16], [-4.06, 5.61, 11.17], [-6.04, 1.34, 12.58], [-6.03, 4.17, 12.62], [-3.99, 5.66, 14.01], [-5.96, 2.89, 14.01], [-4.06, 2.77, 14.01], [-6.03, 4.17, 15.41], [-6.04, 1.34, 15.45], [-4.0, 2.83, 16.84], [-5.96, 0.05, 16.84], [-4.05, 5.6, 16.84], [-6.04, 1.34, 18.24], [-6.03, 4.17, 18.27], [-3.99, 5.66, 19.67], [-5.96, 2.89, 19.67], [-4.06, 2.77, 19.67], [-6.01, 4.17, 21.06], [-6.01, 1.35, 21.14], [-4.0, 2.82, 22.54], [-5.94, 0.08, 22.52], [-4.03, 5.6, 22.54], [-6.0, 1.26, 23.98], [-6.02, 4.18, 23.85], [-4.05, 5.65, 25.58], [-6.02, 3.03, 25.24], [-4.2, 2.69, 25.47], [-6.27, 4.22, 26.56], [-2.03, 4.23, 7.19], [-0.0, 5.64, 8.22], [-2.0, 3.03, 8.44], [-0.04, 2.67, 8.36], [-2.03, 4.16, 9.85], [-2.04, 1.24, 9.7], [0.0, 2.82, 11.22], [-1.94, 0.08, 11.16], [-0.06, 5.61, 11.17], [-2.04, 1.34, 12.58], [-2.03, 4.17, 12.62], [0.01, 5.66, 14.01], [-1.95, 2.89, 14.01], [-0.06, 2.77, 14.01], [-2.03, 4.17, 15.41], [-2.04, 1.34, 15.45], [0.0, 2.83, 16.84], [-1.96, 0.05, 16.84], [-0.05, 5.6, 16.84], [-2.04, 1.34, 18.24], [-2.03, 4.17, 18.27], [0.01, 5.66, 19.67], [-1.95, 2.89, 19.67], [-0.06, 2.77, 19.67], [-2.04, 4.16, 21.14], [-2.04, 1.32, 21.18], [-11.96, 2.79, 22.47], [-1.98, 5.65, 22.47], [-0.14, 5.56, 22.55], [-2.1, 1.31, 24.02], [-2.18, 4.2, 24.24], [-11.92, 5.57, 25.33], [-1.88, 2.63, 25.27], [-0.09, 2.81, 25.16], [-1.86, 1.69, 27.03], [-10.03, 4.23, 7.19], [-8.01, 5.64, 8.22], [-10.0, 3.03, 8.44], [-8.04, 2.67, 8.36], [-10.03, 4.16, 9.85], [-10.05, 1.24, 9.7], [-8.0, 2.82, 11.22], [-9.95, 0.08, 11.16], [-8.06, 5.61, 11.17], [-10.04, 1.34, 12.58], [-10.04, 4.17, 12.62], [-7.99, 5.66, 14.01], [-9.96, 2.89, 14.01], [-8.06, 2.77, 14.01], [-10.04, 4.17, 15.41], [-10.04, 1.34, 15.45], [-8.0, 2.83, 16.84], [-9.97, 0.05, 16.84], [-8.06, 5.6, 16.84], [-10.04, 1.34, 18.24], [-10.04, 4.17, 18.27], [-7.99, 5.66, 19.67], [-9.96, 2.89, 19.67], [-8.06, 2.77, 19.67], [-10.05, 4.17, 21.05], [-10.06, 1.33, 21.09], [-8.0, 2.82, 22.44], [-9.92, 0.02, 22.49], [-8.04, 5.62, 22.49], [-10.06, 1.31, 23.85], [-10.0, 4.17, 23.81], [-8.09, 0.02, 25.34], [-9.9, 2.86, 25.26], [-8.02, 2.63, 25.21], [-9.82, 4.25, 26.46], [-4.09, 2.95, 50.41], [-5.55, 2.95, 49.43], [-7.11, 4.37, 49.46], [-8.73, 2.95, 49.27], [-2.89, 4.36, 49.38], [-10.4, 4.36, 49.07], [-11.84, 2.95, 48.66], [-4.86, 4.37, 48.09], [-1.9, 2.96, 47.99], [-6.81, 4.37, 47.22], [-8.34, 2.95, 47.1], [-9.9, 4.37, 46.93], [-3.92, 2.95, 46.91], [-11.6, 2.95, 46.73], [-1.17, 4.37, 46.58], [-6.01, 2.95, 45.93], [-3.09, 4.37, 45.6], [-7.92, 2.95, 45.02], [-9.47, 4.37, 44.85], [-11.11, 2.95, 44.66], [-5.11, 4.37, 44.66], [-0.74, 4.37, 44.47], [-2.29, 2.95, 44.28], [-7.11, 4.37, 43.72], [-4.22, 2.95, 43.33], [-9.04, 4.37, 42.77], [-10.6, 2.95, 42.58], [-0.22, 4.37, 42.39], [-6.23, 2.95, 42.39], [-1.86, 2.95, 42.2], [-3.41, 4.37, 42.01], [-8.24, 2.96, 41.45], [-5.34, 4.37, 41.06], [-10.17, 2.95, 40.49], [-11.72, 4.37, 40.3], [-1.35, 2.95, 40.12], [-7.35, 4.37, 40.12], [-2.98, 4.37, 39.93], [-4.54, 2.95, 39.74], [-9.35, 4.37, 39.17], [-6.47, 2.95, 38.79], [-11.29, 4.37, 38.22], [-0.84, 2.95, 38.03], [-2.47, 4.37, 37.84], [-8.47, 2.95, 37.84], [-4.1, 2.95, 37.66], [-5.65, 4.37, 37.47], [-10.48, 2.96, 36.9], [-7.59, 1.53, 36.51], [-0.41, 2.95, 35.95], [-1.95, 4.37, 35.76], [-3.59, 2.95, 35.57], [-9.59, 4.37, 35.57], [-5.23, 1.54, 35.39], [-6.78, 2.95, 35.2], [-11.6, 4.37, 34.63], [-8.71, 2.95, 34.24], [-1.53, 1.54, 33.68], [-3.08, 2.95, 33.49], [-4.71, 4.37, 33.3], [-10.71, 2.95, 33.3], [-6.34, 2.95, 33.13], [-7.9, 4.37, 32.94], [-0.72, 2.96, 32.35], [-9.82, 1.53, 32.01], [-2.65, 2.95, 31.42], [-4.22, 4.38, 31.27], [-5.91, 2.96, 31.06], [-11.9, 4.38, 30.93], [-7.46, 1.53, 30.89], [-9.0, 2.96, 30.72], [-1.94, 4.36, 30.05], [-10.94, 2.92, 29.73], [-3.91, 1.55, 29.32], [-5.35, 2.94, 28.96], [-6.94, 4.34, 28.43], [-1.19, 2.97, 28.52], [-8.58, 2.94, 28.66], [-10.33, 4.37, 28.39], [-10.35, 1.57, 26.72], [-4.09, 0.12, 50.41], [-5.56, 0.12, 49.43], [-7.12, 1.54, 49.46], [-8.74, 0.12, 49.27], [-2.89, 1.53, 49.38], [-10.41, 1.53, 49.07], [-11.85, 0.12, 48.66], [-4.87, 1.53, 48.09], [-1.91, 0.12, 47.99], [-6.82, 1.54, 47.22], [-8.35, 0.12, 47.1], [-9.91, 1.54, 46.93], [-3.92, 0.12, 46.91], [-11.6, 0.12, 46.73], [-1.18, 1.54, 46.58], [-6.02, 0.12, 45.93], [-3.09, 1.54, 45.6], [-7.93, 0.12, 45.02], [-9.48, 1.53, 44.85], [-11.12, 0.12, 44.66], [-5.11, 1.54, 44.66], [-0.74, 1.54, 44.47], [-2.3, 0.12, 44.28], [-7.12, 1.54, 43.72], [-4.23, 0.12, 43.33], [-9.05, 1.54, 42.77], [-10.61, 0.12, 42.58], [-0.23, 1.54, 42.39], [-6.24, 0.12, 42.39], [-1.87, 0.12, 42.2], [-3.42, 1.54, 42.01], [-8.24, 0.12, 41.45], [-5.35, 1.53, 41.06], [-10.18, 0.12, 40.49], [-11.72, 1.53, 40.3], [-1.36, 0.12, 40.12], [-7.36, 1.54, 40.12], [-2.99, 1.54, 39.93], [-4.54, 0.12, 39.74], [-9.36, 1.54, 39.17], [-6.47, 0.12, 38.79], [-11.29, 1.54, 38.22], [-0.84, 0.12, 38.03], [-2.47, 1.54, 37.84], [-8.48, 0.12, 37.84], [-4.11, 0.12, 37.66], [-5.66, 1.54, 37.47], [-10.49, 0.12, 36.9], [-7.58, 4.37, 36.51], [-0.41, 0.12, 35.95], [-1.96, 1.53, 35.76], [-3.6, 0.12, 35.57], [-9.6, 1.54, 35.57], [-5.22, 4.37, 35.39], [-6.78, 0.12, 35.2], [-11.6, 1.54, 34.63], [-8.71, 0.12, 34.24], [-1.52, 4.37, 33.68], [-3.09, 0.12, 33.49], [-4.72, 1.54, 33.3], [-10.72, 0.12, 33.3], [-6.35, 0.12, 33.13], [-7.9, 1.53, 32.94], [-0.73, 0.12, 32.35], [-9.82, 4.37, 32.0], [-2.65, 0.12, 31.42], [-4.24, 1.53, 31.25], [-5.92, 0.11, 31.05], [-11.89, 1.54, 30.96], [-7.47, 4.36, 30.88], [-8.99, 0.1, 30.71], [-1.92, 1.55, 30.02], [-10.88, 0.16, 29.76], [-3.97, 4.37, 29.33], [-5.37, 0.14, 28.92], [-6.99, 1.54, 28.81], [-1.43, 0.17, 28.47], [-8.57, 0.11, 28.6], [-10.0, 1.54, 28.45], [-0.06, 4.49, 27.77]], "relaxed_positions_A": [[-6.03, 4.23, 7.19], [-4.01, 5.64, 8.22], [-6.0, 3.03, 8.44], [-4.04, 2.67, 8.36], [-6.03, 4.16, 9.85], [-6.05, 1.24, 9.7], [-4.0, 2.82, 11.22], [-5.95, 0.08, 11.16], [-4.06, 5.61, 11.17], [-6.04, 1.34, 12.58], [-6.03, 4.17, 12.62], [-3.99, 5.66, 14.01], [-5.96, 2.89, 14.01], [-4.06, 2.77, 14.01], [-6.03, 4.17, 15.41], [-6.04, 1.34, 15.45], [-4.0, 2.83, 16.84], [-5.96, 0.05, 16.84], [-4.05, 5.6, 16.84], [-6.04, 1.34, 18.24], [-6.03, 4.17, 18.27], [-3.99, 5.66, 19.67], [-5.96, 2.89, 19.67], [-4.06, 2.77, 19.67], [-6.02, 4.17, 21.04], [-6.01, 1.35, 21.12], [-4.0, 2.82, 22.54], [-5.94, 0.09, 22.52], [-4.04, 5.61, 22.51], [-6.0, 1.27, 23.97], [-6.02, 4.18, 23.83], [-4.03, 5.66, 25.55], [-6.02, 3.04, 25.23], [-4.18, 2.72, 25.44], [-6.26, 4.26, 26.53], [-2.03, 4.23, 7.19], [-0.0, 5.64, 8.22], [-2.0, 3.03, 8.44], [-0.04, 2.67, 8.36], [-2.03, 4.16, 9.85], [-2.04, 1.24, 9.7], [0.0, 2.82, 11.22], [-1.94, 0.08, 11.16], [-0.06, 5.61, 11.17], [-2.04, 1.34, 12.58], [-2.03, 4.17, 12.62], [0.01, 5.66, 14.01], [-1.95, 2.89, 14.01], [-0.06, 2.77, 14.01], [-2.03, 4.17, 15.41], [-2.04, 1.34, 15.45], [0.0, 2.83, 16.84], [-1.96, 0.05, 16.84], [-0.05, 5.6, 16.84], [-2.04, 1.34, 18.24], [-2.03, 4.17, 18.27], [0.01, 5.66, 19.67], [-1.95, 2.89, 19.67], [-0.06, 2.77, 19.67], [-2.04, 4.16, 21.12], [-2.05, 1.33, 21.15], [-11.95, 2.8, 22.46], [-1.97, 5.65, 22.47], [-0.13, 5.57, 22.52], [-2.08, 1.34, 23.99], [-2.16, 4.23, 24.19], [-11.94, 5.59, 25.33], [-1.87, 2.64, 25.25], [-0.06, 2.84, 25.12], [-1.79, 1.69, 26.94], [-10.03, 4.23, 7.19], [-8.01, 5.64, 8.22], [-10.0, 3.03, 8.44], [-8.04, 2.67, 8.36], [-10.03, 4.16, 9.85], [-10.05, 1.24, 9.7], [-8.0, 2.82, 11.22], [-9.95, 0.08, 11.16], [-8.06, 5.61, 11.17], [-10.04, 1.34, 12.58], [-10.04, 4.17, 12.62], [-7.99, 5.66, 14.01], [-9.96, 2.89, 14.01], [-8.06, 2.77, 14.01], [-10.04, 4.17, 15.41], [-10.04, 1.34, 15.45], [-8.0, 2.83, 16.84], [-9.97, 0.05, 16.84], [-8.06, 5.6, 16.84], [-10.04, 1.34, 18.24], [-10.04, 4.17, 18.27], [-7.99, 5.66, 19.67], [-9.96, 2.89, 19.67], [-8.06, 2.77, 19.67], [-10.04, 4.18, 21.03], [-10.06, 1.34, 21.06], [-8.01, 2.82, 22.45], [-9.92, 0.01, 22.51], [-8.03, 5.63, 22.47], [-10.05, 1.34, 23.81], [-9.99, 4.21, 23.8], [-8.09, 0.02, 25.33], [-9.92, 2.84, 25.31], [-8.02, 2.65, 25.21], [-9.85, 4.28, 26.46], [-4.09, 2.96, 50.43], [-5.56, 2.96, 49.45], [-7.11, 4.38, 49.48], [-8.73, 2.96, 49.3], [-2.89, 4.37, 49.4], [-10.4, 4.38, 49.09], [-11.84, 2.96, 48.68], [-4.86, 4.38, 48.11], [-1.9, 2.97, 48.01], [-6.81, 4.38, 47.24], [-8.34, 2.96, 47.12], [-9.9, 4.38, 46.95], [-3.92, 2.96, 46.93], [-11.6, 2.96, 46.75], [-1.17, 4.38, 46.61], [-6.01, 2.96, 45.95], [-3.09, 4.38, 45.62], [-7.93, 2.96, 45.05], [-9.47, 4.38, 44.87], [-11.11, 2.97, 44.68], [-5.11, 4.38, 44.68], [-0.74, 4.38, 44.5], [-2.29, 2.96, 44.31], [-7.11, 4.38, 43.74], [-4.22, 2.96, 43.35], [-9.04, 4.38, 42.79], [-10.6, 2.96, 42.6], [-0.23, 4.38, 42.41], [-6.23, 2.97, 42.41], [-1.86, 2.97, 42.22], [-3.41, 4.38, 42.03], [-8.24, 2.97, 41.47], [-5.34, 4.38, 41.08], [-10.17, 2.96, 40.52], [-11.72, 4.38, 40.33], [-1.35, 2.97, 40.14], [-7.35, 4.38, 40.14], [-2.98, 4.38, 39.95], [-4.54, 2.96, 39.76], [-9.35, 4.38, 39.2], [-6.47, 2.96, 38.81], [-11.29, 4.38, 38.24], [-0.84, 2.96, 38.06], [-2.47, 4.38, 37.87], [-8.47, 2.97, 37.87], [-4.1, 2.97, 37.68], [-5.65, 4.38, 37.49], [-10.48, 2.97, 36.93], [-7.59, 1.54, 36.54], [-0.41, 2.96, 35.97], [-1.95, 4.38, 35.78], [-3.59, 2.97, 35.6], [-9.59, 4.38, 35.59], [-5.23, 1.55, 35.41], [-6.78, 2.96, 35.22], [-11.6, 4.38, 34.65], [-8.71, 2.96, 34.26], [-1.53, 1.55, 33.7], [-3.08, 2.96, 33.51], [-4.71, 4.38, 33.32], [-10.72, 2.97, 33.32], [-6.35, 2.96, 33.15], [-7.9, 4.38, 32.96], [-0.73, 2.96, 32.36], [-9.82, 1.54, 32.02], [-2.66, 2.97, 31.43], [-4.24, 4.39, 31.28], [-5.93, 2.97, 31.07], [-11.92, 4.39, 30.95], [-7.48, 1.54, 30.9], [-9.02, 2.97, 30.72], [-1.95, 4.38, 30.07], [-10.93, 2.93, 29.71], [-3.96, 1.56, 29.32], [-5.39, 2.94, 28.97], [-6.92, 4.35, 28.43], [-1.34, 3.0, 28.49], [-8.61, 2.95, 28.66], [-10.33, 4.37, 28.39], [-10.32, 1.53, 26.67], [-4.09, 0.13, 50.43], [-5.56, 0.13, 49.45], [-7.12, 1.55, 49.48], [-8.74, 0.13, 49.3], [-2.89, 1.54, 49.4], [-10.41, 1.54, 49.09], [-11.85, 0.13, 48.68], [-4.87, 1.55, 48.11], [-1.91, 0.13, 48.01], [-6.82, 1.55, 47.24], [-8.35, 0.13, 47.12], [-9.91, 1.55, 46.95], [-3.92, 0.13, 46.93], [-11.6, 0.13, 46.75], [-1.18, 1.55, 46.61], [-6.02, 0.13, 45.95], [-3.09, 1.55, 45.62], [-7.93, 0.13, 45.05], [-9.48, 1.54, 44.87], [-11.12, 0.13, 44.68], [-5.11, 1.55, 44.68], [-0.74, 1.55, 44.5], [-2.3, 0.13, 44.31], [-7.12, 1.55, 43.74], [-4.23, 0.13, 43.35], [-9.05, 1.55, 42.79], [-10.61, 0.13, 42.6], [-0.23, 1.55, 42.41], [-6.24, 0.13, 42.41], [-1.87, 0.13, 42.22], [-3.42, 1.55, 42.03], [-8.24, 0.13, 41.47], [-5.35, 1.54, 41.08], [-10.18, 0.13, 40.52], [-11.72, 1.54, 40.33], [-1.36, 0.13, 40.14], [-7.36, 1.55, 40.14], [-2.99, 1.55, 39.95], [-4.54, 0.13, 39.76], [-9.36, 1.55, 39.2], [-6.47, 0.13, 38.81], [-11.29, 1.55, 38.24], [-0.84, 0.13, 38.06], [-2.47, 1.55, 37.87], [-8.48, 0.13, 37.87], [-4.11, 0.13, 37.68], [-5.66, 1.55, 37.49], [-10.49, 0.13, 36.93], [-7.58, 4.38, 36.54], [-0.41, 0.13, 35.97], [-1.96, 1.54, 35.78], [-3.6, 0.13, 35.6], [-9.6, 1.55, 35.59], [-5.22, 4.38, 35.41], [-6.78, 0.13, 35.22], [-11.6, 1.55, 34.65], [-8.72, 0.13, 34.26], [-1.52, 4.38, 33.7], [-3.09, 0.13, 33.51], [-4.72, 1.55, 33.32], [-10.72, 0.13, 33.32], [-6.36, 0.13, 33.15], [-7.9, 1.54, 32.96], [-0.74, 0.13, 32.36], [-9.84, 4.38, 32.01], [-2.67, 0.13, 31.43], [-4.25, 1.55, 31.27], [-5.93, 0.11, 31.05], [-11.92, 1.55, 30.95], [-7.48, 4.37, 30.89], [-9.01, 0.12, 30.71], [-1.93, 1.56, 30.02], [-10.88, 0.17, 29.74], [-3.97, 4.38, 29.32], [-5.4, 0.15, 28.92], [-6.99, 1.54, 28.81], [-1.5, 0.19, 28.48], [-8.61, 0.1, 28.6], [-9.98, 1.55, 28.44], [-0.09, 4.5, 27.8]], "largest_force_eV_per_A": 0.059}, "notes_on_the_results": {"warnings": ["BaTiO₃'s bare levels, and so the dipole, are those of its partly filled plane, and may be far from a real surface's. So may the line-up, where the crystals hardly bond.", "Alone, the slab of MgMoN₂ has states deep in its gap, as a face that isn't fully reconstructed does. Its bare levels, the dipole and the work may therefore be far from a real surface's, and so may the line-up where the crystals hardly bond.", "In r²SCAN's narrower gaps the two crystals' bands overlap, so charge that passes between them may make the offsets too small.", "The joined cell has rearranged, moving an atom of O in BaTiO₃ by 2.5 Å and an atom of N in MgMoN₂ by 1.9 Å, and another search could end elsewhere.", "The crystals have begun to react or mix, and the values include that. These atoms have lost at least half of their shortest bonds to their own crystal, and are bonded to the other: 1 N of MgMoN₂ (from Mg to Ti).", "Alone, the slab of BaTiO₃ has rearranged, moving an atom of O by 2.8 Å. Its bare levels are that slab's, and the work is measured against it."]}, "run_times": ["structure search with the learned potential PET-MAD and D3 (265 atoms): 612 s on 16 vCPUs (AMD EPYC).", "r²SCAN+rVV10 potentials and edges of a bulk crystal in our DFT code, 2 runs (5 to 8 atoms): 4 to 8 s each on 16 vCPUs (AMD EPYC, Intel Xeon).", "HSE06 band edges of a bulk crystal in our DFT code, 2 runs (5 to 8 atoms): 5 to 6 s each on 16 vCPUs (AMD EPYC).", "r²SCAN+rVV10 relaxation of a slab in our DFT code, 3 runs (105 to 265 atoms): 91 to 1,310 s each on 16 vCPUs (AMD EPYC).", "r²SCAN+rVV10 single point of a slab in our DFT code, 3 runs (105 to 265 atoms): 75 to 386 s each on 16 vCPUs (AMD EPYC, Intel Xeon)."]}